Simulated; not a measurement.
{"formula": "Mg2Ir2Sn", "space_group": "C2/c", "property": "plasma frequency and Fermi velocity", "method": {"name": "r²SCAN", "program": "The DFT code and BoltzTraP2 26.3.1", "known_error": "In our tests on 28 metals, its plasma frequencies missed the measured ones by 13% in the median and were mostly too high, most of all in the magnets Fe and FeSn, at 1.7 and 2.6 times the measured."}, "notes": ["BoltzTraP2 interpolated the bands from 2341 irreducible k-points. The sums over the Fermi surface are at 300 K, without spin–orbit coupling. The plasma frequency is Drude's, unscreened. All electrons are taken to have one mean free path λ, which isn't calculated. Correlations that make electrons heavier are left out."], "structure": {"cell": {"a": 9.941, "b": 5.124, "c": 7.718, "beta": 107.01}, "sites": [["Mg", "8f", 0.1523, 0.1587, 0.153], ["Ir", "8f", 0.1386, 0.3382, 0.5137], ["Sn", "4e", 0, 0.6509, 0.25]], "relaxed_in": "r²SCAN", "starting_structure": "a guess, made by putting other elements into a known structure and scaling its cell"}, "values": {"plasma_frequency_eV": 1.77, "rms_fermi_velocity_1e5_m_per_s": 3.38, "resistivity_times_mean_free_path_1e-16_ohm_m2": 59.9, "lowest_plasma_frequency_eV": 1.23, "highest_plasma_frequency_eV": 2.26, "resistivity_times_mean_free_path_along_best_axis_1e-16_ohm_m2": 37.3, "resistivity_times_mean_free_path_along_worst_axis_1e-16_ohm_m2": 116}, "ground_state": {"method": "r²SCAN", "program": "dft", "energy_above_hull_meV_per_atom": 102, "magnetic_order": "none"}, "notes_on_the_results": {"notes": ["The plasma frequency is 2.26 eV at 17° from c, 1.65 along b and 1.23 at 17° from the normal to the bc plane, with a root mean square of 1.77. On their own k-mesh, these sums have 0.20 states per eV and atom at the Fermi level.", "The resistivity times λ is 37.3 × 10⁻¹⁶ Ω m² at 17° from c, 68.2 along b and 116 at 17° from the normal to the bc plane, with a harmonic mean of 59.9."]}, "run_times": {"this_property": ["r²SCAN single point with band energies, 8 runs (10 atoms, 240 k-points): from 9 s (bands at 322 k-points) to 37 s (bands at 1,170 k-points) on 16 vCPUs, summing to 2.9 min.", "BoltzTraP2, band interpolation and Boltzmann transport, 4 runs (10 atoms): from 3 s (5 bands, 113 irreducible k-points) to 30 s (6 bands, 2,341 irreducible k-points) on 4 vCPUs (AMD EPYC), summing to 45 s.", "Together these used 49 vCPU-minutes."]}}